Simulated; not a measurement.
{"formula": "FrCuZrSe3", "space_group": "Cmcm", "property": "Bader charges", "method": {"name": "r²SCAN+rVV10, with Bader's analysis of the density", "program": "our DFT code", "known_error": "In our tests on over 100 crystals, our DFT code's and VASP's mean charges of an element differed by 0.01 e in the median, and by about 0.3 e at most, in perchlorates, where our DFT code's match a calculation with all the electrons."}, "notes": ["Sites are numbered by element in the order of the structure's list, and are given only where an element's atoms differ by 0.05 e or more.", "A Bader charge is not an oxidation state: in a salt it's usually smaller, and in an alloy it also counts how the atoms share the space.", "Our own script averages the atoms' charges, and gives any maximum of the density on a bond between two like atoms of a non-metal or metalloid to those atoms.", "The values leave out spin–orbit coupling.", "The remaining notes are on the crystal's structure and ground state.", "Nearly all the compounds of Fr from which the hull is built are copies of like elements' compounds, so a missing competing phase is likelier than usual.", "r²SCAN+rVV10 puts Cu's and Ag's filled d levels too high, so such a compound's gap is typically 0.6 to 1.1 eV too narrow, and can close."], "structure": {"cell": {"a": 3.915, "b": 16.223, "c": 10.218}, "sites": [["Fr", "4c", 0, 0.256, 0.25], ["Cu", "4c", 0, 0.5331, 0.25], ["Zr", "4a", 0, 0, 0], ["Se", "4c", 0, 0.9432, 0.25], ["Se", "8f", 0, 0.3882, 0.5512]], "relaxed_in": "r²SCAN+rVV10", "starting_structure": "a guess, made by putting other elements into another crystal's structure, with its cell estimated from like compounds, by learned potentials and a fit to DFT's volumes"}, "values": {"mean_charges_e": {"Fr": 0.81, "Cu": 0.34, "Zr": 2.03, "Se": -1.06}, "charges_of_unlike_sites_e": {"Se1": -1.03, "Se2": -1.08}, "mean_basin_volumes_Å3": {"Fr": 39.2, "Cu": 13.8, "Zr": 13.5, "Se": 31.9}}, "ground_state": {"method": "r²SCAN+rVV10", "program": "our DFT code", "energy_above_hull_meV_per_atom": 0, "magnetic_order": "none"}, "run_times": {"this_property": ["Our DFT code, r²SCAN+rVV10 single point with Bader charges (12 atoms, 120 k-points): 57 s on 4 vCPUs (Intel Xeon)."]}}